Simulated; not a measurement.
{"material": "amorphous Al₃₈Si₃₀Ta₂₅Y₇ oxide", "family": "silicate, aluminate and oxynitride glasses", "design": {"Al": 38, "Mg": 0, "Sr": 0, "La": 0, "Y": 7, "Sc": 0, "Ta": 25, "Ti": 0, "nitrogen": 0}, "nominal_atomic_percent": {"Al": 13.1, "Si": 10.35, "Ta": 8.62, "Y": 2.41, "O": 65.52}, "method": "One small cell of this glass, which a learned potential quenched from the melt. r²SCAN in the DFT code relaxed the atoms without spin, in a cell whose volume the potential had set, and HSE06 was run on the result. A gap lies between a cell's highest filled and lowest empty levels at Γ, so tail and defect states count. The formation energy is from the elements' crystals and O₂ and N₂ molecules, with no correction. The quench is many orders of magnitude faster than any real melt's, and the glass has no hydrogen or pores, so a deposited film may be denser or lighter. This composition may crystallise or unmix when it is really melted.", "check_against_measurements": "None of these values has been checked against measurements.", "atoms_in_the_cell": {"Al": 11, "O": 53, "Si": 8, "Ta": 7, "Y": 2}, "shows_crystalline_order": false, "formation_energy_ev_per_atom": -3.071, "r2scan_gap_ev": 4.133, "hse06_gap_ev": 5.323, "relaxation": {"converged": true, "steps": 9, "energy_change_ev": -0.154, "largest_force_left_ev_per_angstrom": 0.045}, "structure_from_the_learned_potential": {"cubic_cell_side_angstrom": 10.486, "positions_angstrom": {"Al": [[8.356, 7.445, 0.931], [9.865, 1.311, 2.647], [3.395, 4.873, 2.37], [9.084, 5.636, 8.974], [2.652, 8.86, 9.431], [7.12, 1.235, 4.057], [7.395, 9.871, 2.115], [8.514, 3.2, 6.184], [3.147, 5.373, 5.277], [8.983, 7.976, 6.658], [5.598, 7.564, 9.321]], "O": [[10.28, 8.734, 5.877], [10.306, 0.06, 3.774], [8.207, 4.615, 5.092], [2.347, 5.844, 3.51], [7.352, 1.402, 9.141], [3.154, 7.121, 5.703], [9.806, 3.07, 3.061], [3.131, 1.804, 4.422], [6.796, 6.959, 0.114], [8.614, 6.42, 7.483], [7.07, 4.126, 2.652], [10.21, 5.916, 3.817], [1.471, 2.214, 9.448], [4.938, 3.245, 8.428], [1.681, 10.095, 10.086], [3.171, 8.925, 7.794], [2.328, 4.827, 0.856], [0.753, 6.825, 1.627], [10.075, 3.106, 6.997], [4.889, 5.641, 1.748], [3.666, 3.032, 2.118], [7.885, 4.576, 9.833], [1.969, 7.261, 9.56], [4.533, 5.09, 6.564], [6.88, 9.959, 4.083], [1.82, 10.205, 5.361], [4.074, 4.293, 4.122], [9.588, 6.823, 10.187], [7.893, 7.649, 5.309], [5.641, 2.05, 3.766], [5.639, 7.749, 7.47], [7.523, 8.115, 2.662], [0.32, 1.272, 1.19], [5.813, 10.081, 1.455], [1.903, 4.471, 6.196], [8.412, 5.854, 1.784], [8.475, 9.12, 7.881], [4.271, 10.389, 5.89], [0.209, 4.832, 9.039], [4.336, 0.812, 10.113], [1.125, 8.244, 3.732], [5.523, 7.741, 4.74], [2.785, 4.379, 8.664], [2.372, 1.812, 6.904], [8.105, 0.972, 2.503], [7.319, 3.849, 7.364], [8.425, 9.274, 0.627], [8.01, 1.815, 5.373], [6.31, 9.442, 9.444], [5.826, 3.513, 0.277], [4.254, 8.565, 10.231], [5.069, 5.815, 9.065], [9.86, 0.591, 9.337]], "Si": [[2.918, 0.828, 5.691], [0.746, 0.903, 10.179], [5.133, 9.987, 0.024], [4.213, 2.707, 3.646], [4.277, 4.755, 8.127], [0.562, 9.457, 4.682], [6.929, 8.348, 4.205], [0.995, 6.739, 3.224]], "Ta": [[6.764, 3.159, 9.064], [1.358, 3.328, 7.556], [8.862, 4.627, 3.299], [8.225, 10.143, 9.346], [1.074, 5.969, 10.428], [4.233, 8.476, 6.344], [6.538, 5.116, 1.111]], "Y": [[3.491, 2.763, 10.392], [6.689, 5.923, 6.29]]}}, "structure_relaxed_by_dft": {"cubic_cell_side_angstrom": 10.486, "positions_angstrom": {"Al": [[8.374, 7.423, 0.899], [9.876, 1.307, 2.684], [3.391, 4.877, 2.377], [9.091, 5.6, 8.955], [2.645, 8.851, 9.459], [7.108, 1.233, 4.058], [7.394, 9.853, 2.124], [8.497, 3.218, 6.154], [3.131, 5.401, 5.289], [9.041, 7.975, 6.67], [5.584, 7.557, 9.346]], "O": [[10.355, 8.741, 5.936], [10.32, 0.092, 3.846], [8.158, 4.644, 5.063], [2.327, 5.856, 3.503], [7.361, 1.403, 9.074], [3.119, 7.154, 5.706], [9.771, 3.086, 3.067], [3.109, 1.849, 4.445], [6.804, 6.958, 0.1], [8.607, 6.421, 7.48], [7.08, 4.08, 2.574], [10.196, 5.913, 3.753], [1.474, 2.198, 9.473], [4.941, 3.246, 8.39], [1.671, 10.073, 10.129], [3.155, 8.937, 7.811], [2.345, 4.852, 0.847], [0.756, 6.836, 1.585], [10.055, 3.118, 6.978], [4.907, 5.62, 1.757], [3.66, 3.041, 2.132], [7.882, 4.54, 9.791], [2.003, 7.218, 9.526], [4.52, 5.145, 6.589], [6.831, 9.959, 4.085], [1.917, 10.14, 5.338], [4.073, 4.322, 4.128], [9.605, 6.793, 10.156], [7.933, 7.696, 5.33], [5.63, 2.061, 3.786], [5.595, 7.746, 7.497], [7.556, 8.122, 2.691], [0.357, 1.278, 1.241], [5.824, 10.076, 1.449], [1.882, 4.462, 6.19], [8.387, 5.845, 1.746], [8.509, 9.091, 7.928], [4.294, 10.427, 5.933], [0.225, 4.818, 9.006], [4.336, 0.809, 10.106], [1.092, 8.252, 3.707], [5.562, 7.692, 4.789], [2.786, 4.367, 8.661], [2.303, 1.8, 6.89], [8.119, 0.947, 2.516], [7.307, 3.87, 7.338], [8.428, 9.252, 0.61], [8.04, 1.824, 5.339], [6.31, 9.455, 9.443], [5.833, 3.476, 0.234], [4.251, 8.571, 10.246], [5.056, 5.794, 9.104], [9.851, 0.563, 9.416]], "Si": [[2.932, 0.84, 5.695], [0.753, 0.903, 10.219], [5.139, 9.988, 0.023], [4.213, 2.727, 3.659], [4.27, 4.761, 8.135], [0.598, 9.456, 4.7], [6.935, 8.357, 4.226], [0.98, 6.752, 3.188]], "Ta": [[6.756, 3.143, 9.009], [1.33, 3.335, 7.554], [8.829, 4.635, 3.289], [8.217, 10.139, 9.351], [1.091, 5.952, 10.409], [4.192, 8.503, 6.365], [6.524, 5.092, 1.067]], "Y": [[3.496, 2.75, 10.398], [6.673, 6.012, 6.286]]}}, "run_times": ["a learned potential's quench at 7 K/ps in LAMMPS, 4 melts to a run, 4 runs (397 to 398 atoms): 3,334 to 3,990 s each on 4 vCPUs (AMD EPYC).", "a learned potential's quench of 6 small cells in LAMMPS (81 atoms): 192 s on 4 vCPUs (Intel Xeon).", "r²SCAN relaxation, 6 runs (79 to 84 atoms): 42 to 135 s each on 16 vCPUs (AMD EPYC, Intel Xeon).", "r²SCAN single point, 6 runs (79 to 84 atoms): 6 to 27 s each on 16 vCPUs (AMD EPYC, Intel Xeon).", "HSE06 single point, 6 runs (79 to 84 atoms): 12 to 38 s each on 16 vCPUs (AMD EPYC, Intel Xeon)."]}